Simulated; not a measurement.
{"material": "P-3m1 La₂O₂S(01-11) on P2₁/c ZnAs₂(100)", "family": "junctions of semiconductors and insulators", "design": {"substrate": "ZnAs2", "film": "La2O2S", "fit": 1}, "method": "One abrupt interface between two stoichiometric slabs in vacuum, at 0 K, with the film strained to the substrate. Indices are on the axes of each space group's standard setting. Each crystal was relaxed beforehand in r²SCAN+rVV10 in VASP. The learned potential PET-MAD ranked its faces and endings, and with D3 chose the arrangement, and but for magnetic metals and some other magnets set the film's thinning and inner displacements and each slab's far face, which DFT holds as they are. r²SCAN+rVV10 in our DFT code (PAW, 480 eV, dipole correction) relaxed up to 6 Å on each side of the interface, and the same atoms of each slab alone, for up to three pairs of endings. The values are those of the pair with the highest work of separation less the cost of its two cuts, which is the potential's less what the bare slabs gain in DFT. Band edges are those of the unstrained bulk crystals in HSE06, plus any spin–orbit shift from r²SCAN in VASP, lined up by the atoms' potentials in each slab's middle, and followed to the interface along any field there.", "check_against_measurements": {"summary": "The valence offsets were compared with published measurements on 103 pairs, whatever face was measured, and the conduction offsets on 40, many of them derived from measured gaps. They were 0.91 and 0.93 eV off (root mean square). Half of the valence offsets were within 0.38 eV, but 19 missed by over 1 eV, and the worst by 3.9 eV. Sorted afterwards, those with a face that is said to be made neutral by a partly filled plane, or with a warning of a field, did no better than predicting no change, and those with a gap of over 6 eV were about 1.2 eV off. The work and the dipole are unchecked. About a fifth of the library was added after this comparison: most of its magnets, ordered alloys and semimetals, every crystal of over 24 atoms, and those with Pr, Nd or a noble gas.", "properties": {"valence offset": {"bar": "missed, with a mean error in a change of 0.92 eV, against a bar of 0.35 and 1.76 for predicting no change", "least_change_taken_as_resolved": "0.95 eV"}, "conduction offset": {"bar": "missed, with a mean error in a change of 0.70 eV, against a bar of 0.35 and 1.42 for predicting no change", "least_change_taken_as_resolved": "0.95 eV"}}}, "warnings": ["Nothing tests how far the two crystals would react in time, or whether this interface could be grown. Other faces, endings or oxygen contents can give very different values."], "substrate": {"formula": "ZnAs2", "space_group": "P2_1/c", "lattice_lengths_A": [9.262, 7.651, 7.978], "face": "(100)", "cells_in_the_ending": 1, "outer_planes_before_relaxing": "Zn₂As₂, As₄ at 1.3 Å, Zn₂As₂ at 2.8 Å", "on_the_relaxed_bare_face": "each element's outermost atom lies at a depth of 0.0 Å for As and 0.5 Å for Zn", "hse06_gap_eV": 0.88, "r2scan_rvv10_gap_without_spin_orbit_coupling_eV": 0.49, "spin_orbit_coupling_included": true, "bare_ionisation_energy_eV": 4.61, "bare_electron_affinity_eV": 3.73}, "film": {"formula": "La2O2S", "space_group": "P-3m1", "lattice_lengths_A": [4.042, 4.042, 6.931], "face": "(01-11)", "cells_in_the_ending": 1, "outer_planes_before_relaxing": "O, LaS at 0.8 Å, La at 1.1 Å, O at 1.8 Å", "on_the_relaxed_bare_face": "each element's outermost atom lies at a depth of 0.0 Å for O, 0.6 Å for La and 0.6 Å for S", "note": "The lattice lengths are the unstrained crystal's, and the bare levels the strained film's.", "hse06_gap_eV": 4.08, "r2scan_rvv10_gap_without_spin_orbit_coupling_eV": 3.34, "spin_orbit_coupling_included": true, "bare_ionisation_energy_eV": 5.72, "bare_electron_affinity_eV": 1.63}, "fit": "4 cells of La₂O₂S(01-11) on 2 of ZnAs₂(100), with [2-1-10] along [001], in 122.1 Å² and 264 atoms; the film is strained by −1.3% and −1.5% in the plane and +1.2% along its normal", "values": {"valence_offset_eV": -2.2, "conduction_offset_eV": 1.01, "work_of_separation_J_per_m2": 0.57, "shortest_distance_across_A": 2.03, "interface_dipole_eV": -1.09, "alignment": "straddling (type I), with the lower conduction edge in ZnAs₂ and the higher valence edge in ZnAs₂"}, "standard_errors": {}, "definitions": {"valence_offset_eV": "The film's valence edge less the substrate's.", "conduction_offset_eV": "The film's conduction edge less the substrate's.", "work_of_separation_J_per_m2": "The energy to part the interface into two relaxed slabs, with the film still strained.", "shortest_distance_across_A": "The shortest distance between an atom of the substrate and one of the film.", "interface_dipole_eV": "How far joining raises the film's levels against the substrate's, from where a common vacuum level puts them."}, "search": ["the learned potential PET-MAD, with D3's dispersion, relaxed 32 placings, and has a work of separation of 0.57 J/m² for this one", "ZnAs₂ ends, before relaxing and in one cell of its face, in Zn₂As₂, As₄ at 1.3 Å, Zn₂As₂ at 2.8 Å", "La₂O₂S ends, before relaxing and in one cell of its face, in O, LaS at 0.8 Å, La at 1.1 Å, O at 1.8 Å"], "other_endings": [], "bonding": "shortest distance across 2.03 Å (O–Zn, the film's atom first); contacts within 1.17 times their covalent radii and 0.7 Å of both atoms' shortest: O–Zn 1.6 per nm² at 2.03–2.04 Å, S–Zn 1.6 per nm² at 2.47 Å, La–As 6.6 per nm² at 3.27–3.75 Å", "structure": {"cell_A": [[0.0, 7.978, 0.0], [-15.302, 0.0, 0.0], [0.0, 0.0, 57.6]], "symbols": "Zn Zn As As As As As As Zn Zn As As As As Zn Zn As As As As As As Zn Zn Zn Zn As As As As As As Zn Zn As As As As Zn Zn As As As As As As Zn Zn Zn Zn As As As As As As Zn Zn As As As As Zn Zn As As As As As As Zn Zn Zn Zn As As As As As As Zn Zn As As As As Zn Zn As As As As As As Zn Zn Zn Zn As As As As As As Zn Zn As As As As Zn Zn As As As As As As Zn Zn Zn Zn As As As As As As Zn Zn As As As As Zn Zn As As As As As As Zn Zn O La S La O O La S La O O La S La O O La S La O O La S La O O La S La O O La S La O O La S La O O La S La O O La S La O O La S La O O La S La O O La S La O O La S La O O La S La O O La S La O O La S La O O La S La O O La S La O O La S La O O La S La O O La S La O O La S La O O La S La O", "substrate_atoms": 144, "positions_from_the_learned_potential_A": [[-2.75, 4.98, 7.17], [-1.07, 0.99, 7.16], [-3.43, 0.97, 6.62], [-0.4, 4.96, 6.62], [-3.8, 2.94, 8.04], [-0.03, 6.94, 8.04], [-3.76, 7.01, 8.1], [-0.07, 3.02, 8.1], [-5.75, 6.97, 9.5], [-5.73, 2.98, 9.51], [-1.96, 3.0, 9.66], [-1.86, 6.99, 9.66], [-5.7, 4.98, 10.84], [-5.78, 0.99, 10.84], [-1.9, 1.01, 11.01], [-1.93, 4.99, 11.01], [-3.91, 1.01, 12.4], [-7.57, 5.0, 12.4], [-3.88, 4.97, 12.44], [-7.59, 0.98, 12.44], [-4.4, 6.99, 13.73], [-7.08, 3.0, 13.73], [-4.6, 2.98, 13.76], [-6.88, 6.97, 13.76], [-3.05, 6.98, 15.77], [-0.77, 2.99, 15.77], [-3.25, 2.98, 15.8], [-0.57, 6.96, 15.8], [-3.77, 4.99, 17.09], [-0.06, 1.01, 17.09], [-3.74, 0.97, 17.13], [-0.09, 4.96, 17.13], [-5.74, 0.99, 18.55], [-5.73, 4.98, 18.55], [-1.95, 4.98, 18.68], [-1.88, 0.99, 18.68], [-5.7, 6.98, 19.9], [-5.77, 2.99, 19.9], [-1.91, 2.99, 20.02], [-1.92, 6.98, 20.02], [-3.91, 3.01, 21.45], [-7.57, 7.0, 21.45], [-3.88, 6.97, 21.49], [-7.59, 2.98, 21.49], [-4.4, 1.01, 22.78], [-7.08, 5.0, 22.78], [-4.6, 4.98, 22.81], [-6.88, 0.99, 22.81], [-3.05, 1.0, 24.81], [-0.77, 4.99, 24.81], [-3.25, 4.97, 24.84], [-0.57, 0.98, 24.84], [-3.77, 6.99, 26.13], [-0.06, 3.0, 26.13], [-3.74, 2.97, 26.17], [-0.09, 6.96, 26.17], [-5.74, 3.04, 27.56], [-5.73, 6.87, 27.55], [-1.95, 6.98, 27.74], [-1.88, 3.0, 27.74], [-5.66, 0.96, 28.72], [-5.77, 4.95, 29.04], [-2.0, 4.99, 29.1], [-1.86, 1.0, 29.08], [-3.92, 4.99, 30.65], [-7.51, 0.98, 30.25], [-3.91, 0.96, 30.35], [-7.61, 4.95, 30.64], [-4.27, 2.82, 31.85], [-7.17, 7.12, 31.77], [-4.64, 7.14, 31.84], [-6.89, 2.78, 31.78], [-10.4, 4.98, 7.17], [-8.72, 0.99, 7.16], [-11.08, 0.97, 6.62], [-8.05, 4.96, 6.62], [-11.45, 2.94, 8.04], [-7.68, 6.94, 8.04], [-11.41, 7.01, 8.1], [-7.72, 3.02, 8.1], [-13.4, 6.97, 9.5], [-13.38, 2.98, 9.51], [-9.61, 3.0, 9.66], [-9.52, 6.99, 9.66], [-13.35, 4.98, 10.84], [-13.43, 0.99, 10.84], [-9.55, 1.01, 11.01], [-9.58, 4.99, 11.01], [-11.56, 1.01, 12.4], [-15.22, 5.0, 12.4], [-11.53, 4.97, 12.44], [-15.24, 0.98, 12.44], [-12.05, 6.99, 13.73], [-14.73, 3.0, 13.73], [-12.25, 2.98, 13.76], [-14.53, 6.97, 13.76], [-10.71, 6.98, 15.77], [-8.42, 2.99, 15.77], [-10.9, 2.98, 15.8], [-8.23, 6.96, 15.8], [-11.42, 4.99, 17.09], [-7.71, 1.01, 17.09], [-11.39, 0.97, 17.13], [-7.74, 4.96, 17.13], [-13.39, 0.99, 18.55], [-13.38, 4.98, 18.55], [-9.6, 4.98, 18.68], [-9.53, 0.99, 18.68], [-13.35, 6.98, 19.9], [-13.43, 2.99, 19.9], [-9.56, 2.99, 20.02], [-9.57, 6.98, 20.02], [-11.56, 3.01, 21.45], [-15.22, 7.0, 21.45], [-11.53, 6.97, 21.49], [-15.24, 2.98, 21.49], [-12.05, 1.01, 22.78], [-14.73, 5.0, 22.78], [-12.25, 4.98, 22.81], [-14.53, 0.99, 22.81], [-10.71, 1.0, 24.81], [-8.42, 4.99, 24.81], [-10.9, 4.97, 24.84], [-8.23, 0.98, 24.84], [-11.42, 6.99, 26.13], [-7.71, 3.0, 26.13], [-11.39, 2.97, 26.17], [-7.74, 6.96, 26.17], [-13.4, 2.92, 27.56], [-13.39, 7.08, 27.55], [-9.6, 6.99, 27.73], [-9.53, 3.0, 27.74], [-13.35, 1.01, 29.04], [-13.42, 5.01, 28.72], [-9.5, 5.0, 29.07], [-9.66, 1.01, 29.09], [-11.6, 5.02, 30.29], [-15.23, 1.04, 30.6], [-11.54, 1.0, 30.68], [-15.2, 5.01, 30.31], [-11.92, 3.18, 31.84], [-14.8, 6.87, 31.78], [-12.28, 6.81, 31.83], [-14.54, 3.19, 31.79], [-7.23, 0.01, 50.98], [-6.13, 6.0, 50.42], [-3.82, 0.01, 50.38], [-9.28, 0.01, 49.98], [-8.24, 6.0, 49.22], [-5.62, 5.99, 48.06], [-4.53, 0.01, 47.3], [-9.96, 0.01, 47.09], [-7.73, 5.99, 46.91], [-6.64, 0.01, 46.18], [-4.06, 0.03, 44.91], [-10.62, 0.03, 44.13], [-8.4, 6.0, 43.96], [-6.17, 0.0, 43.79], [-5.09, 5.99, 43.02], [-10.15, 0.03, 41.74], [-9.06, 6.01, 40.97], [-6.84, 0.01, 40.8], [-4.62, 5.99, 40.63], [-11.18, 5.99, 39.85], [-8.61, 6.0, 38.58], [-7.52, 0.03, 37.83], [-5.31, 6.02, 37.65], [-10.7, 6.01, 37.48], [-9.62, 7.96, 36.68], [-7.01, 0.13, 35.47], [-6.07, 5.98, 34.83], [-3.76, 4.13, 34.67], [-9.1, 0.06, 34.28], [-8.28, 5.94, 34.26], [-14.88, 2.01, 50.98], [-13.79, 0.01, 50.42], [-11.47, 2.0, 50.38], [-1.63, 2.01, 49.98], [-0.59, 0.01, 49.22], [-13.27, 0.01, 48.06], [-12.18, 2.01, 47.3], [-2.31, 2.01, 47.09], [-0.08, 0.01, 46.91], [-14.29, 2.0, 46.18], [-11.71, 2.02, 44.91], [-2.97, 2.02, 44.13], [-0.75, 0.01, 43.96], [-13.82, 2.0, 43.79], [-12.74, 0.01, 43.02], [-2.5, 2.02, 41.74], [-1.41, 0.03, 40.97], [-14.49, 2.01, 40.8], [-12.27, 0.0, 40.63], [-3.53, 0.01, 39.85], [-0.96, 0.02, 38.58], [-15.18, 2.02, 37.84], [-12.96, 7.97, 37.65], [-3.05, 0.0, 37.48], [-2.02, 2.0, 36.69], [-14.67, 2.12, 35.55], [-13.72, 0.03, 34.83], [-11.5, 6.15, 34.04], [-1.57, 2.07, 34.34], [-0.64, 0.07, 34.27], [-7.23, 4.0, 50.98], [-6.13, 2.01, 50.42], [-3.82, 4.0, 50.38], [-9.28, 4.0, 49.98], [-8.24, 2.01, 49.22], [-5.62, 2.01, 48.06], [-4.53, 4.0, 47.3], [-9.96, 4.0, 47.09], [-7.73, 2.0, 46.91], [-6.64, 4.0, 46.18], [-4.06, 4.02, 44.91], [-10.62, 4.02, 44.13], [-8.4, 2.01, 43.96], [-6.17, 3.99, 43.79], [-5.09, 2.0, 43.02], [-10.15, 4.02, 41.74], [-9.06, 2.02, 40.97], [-6.84, 4.0, 40.8], [-4.62, 2.0, 40.63], [-11.18, 2.0, 39.85], [-8.6, 2.01, 38.58], [-7.53, 3.99, 37.83], [-5.27, 1.99, 37.66], [-10.73, 1.99, 37.49], [-9.67, 4.01, 36.68], [-7.02, 3.89, 35.54], [-5.87, 2.04, 34.74], [-3.86, 7.83, 34.04], [-9.22, 3.94, 34.33], [-7.86, 2.18, 33.44], [-14.88, 6.0, 50.98], [-13.79, 4.0, 50.42], [-11.47, 5.99, 50.38], [-1.63, 6.0, 49.98], [-0.59, 4.0, 49.22], [-13.27, 4.0, 48.06], [-12.18, 5.99, 47.3], [-2.31, 5.99, 47.09], [-0.08, 4.0, 46.91], [-14.29, 5.99, 46.18], [-11.71, 6.01, 44.91], [-2.97, 6.01, 44.13], [-0.75, 4.0, 43.96], [-13.82, 5.99, 43.79], [-12.74, 4.0, 43.02], [-2.5, 6.01, 41.74], [-1.41, 4.02, 40.97], [-14.49, 6.0, 40.8], [-12.27, 3.99, 40.63], [-3.53, 4.0, 39.85], [-0.95, 4.01, 38.58], [-15.17, 5.98, 37.83], [-12.92, 4.02, 37.66], [-3.08, 4.02, 37.49], [-1.96, 6.02, 36.68], [-14.65, 5.88, 35.47], [-13.52, 3.96, 34.74], [-11.41, 1.88, 34.67], [-1.44, 5.95, 34.28], [-0.21, 3.82, 33.45]], "relaxed_positions_A": [[-2.75, 4.98, 7.17], [-1.07, 0.99, 7.16], [-3.43, 0.97, 6.62], [-0.4, 4.96, 6.62], [-3.8, 2.94, 8.04], [-0.03, 6.94, 8.04], [-3.76, 7.01, 8.1], [-0.07, 3.02, 8.1], [-5.75, 6.97, 9.5], [-5.73, 2.98, 9.51], [-1.96, 3.0, 9.66], [-1.86, 6.99, 9.66], [-5.7, 4.98, 10.84], [-5.78, 0.99, 10.84], [-1.9, 1.01, 11.01], [-1.93, 4.99, 11.01], [-3.91, 1.01, 12.4], [-7.57, 5.0, 12.4], [-3.88, 4.97, 12.44], [-7.59, 0.98, 12.44], [-4.4, 6.99, 13.73], [-7.08, 3.0, 13.73], [-4.6, 2.98, 13.76], [-6.88, 6.97, 13.76], [-3.05, 6.98, 15.77], [-0.77, 2.99, 15.77], [-3.25, 2.98, 15.8], [-0.57, 6.96, 15.8], [-3.77, 4.99, 17.09], [-0.06, 1.01, 17.09], [-3.74, 0.97, 17.13], [-0.09, 4.96, 17.13], [-5.74, 0.99, 18.55], [-5.73, 4.98, 18.55], [-1.95, 4.98, 18.68], [-1.88, 0.99, 18.68], [-5.7, 6.98, 19.9], [-5.77, 2.99, 19.9], [-1.91, 2.99, 20.02], [-1.92, 6.98, 20.02], [-3.91, 3.01, 21.45], [-7.57, 7.0, 21.45], [-3.88, 6.97, 21.49], [-7.59, 2.98, 21.49], [-4.4, 1.01, 22.78], [-7.08, 5.0, 22.78], [-4.6, 4.98, 22.81], [-6.88, 0.99, 22.81], [-3.05, 1.0, 24.81], [-0.77, 4.99, 24.81], [-3.25, 4.97, 24.84], [-0.57, 0.98, 24.84], [-3.77, 6.99, 26.13], [-0.06, 3.0, 26.13], [-3.74, 2.97, 26.17], [-0.09, 6.96, 26.17], [-5.73, 3.05, 27.59], [-5.73, 6.87, 27.59], [-1.95, 6.97, 27.72], [-1.88, 2.99, 27.73], [-5.67, 0.97, 28.75], [-5.77, 4.96, 29.09], [-2.02, 4.98, 29.08], [-1.85, 0.99, 29.07], [-3.92, 4.96, 30.68], [-7.52, 0.99, 30.26], [-3.91, 0.98, 30.37], [-7.62, 4.99, 30.67], [-4.28, 2.83, 31.89], [-7.17, 7.14, 31.8], [-4.62, 7.14, 31.86], [-6.93, 2.79, 31.78], [-10.4, 4.98, 7.17], [-8.72, 0.99, 7.16], [-11.08, 0.97, 6.62], [-8.05, 4.96, 6.62], [-11.45, 2.94, 8.04], [-7.68, 6.94, 8.04], [-11.41, 7.01, 8.1], [-7.72, 3.02, 8.1], [-13.4, 6.97, 9.5], [-13.38, 2.98, 9.51], [-9.61, 3.0, 9.66], [-9.52, 6.99, 9.66], [-13.35, 4.98, 10.84], [-13.43, 0.99, 10.84], [-9.55, 1.01, 11.01], [-9.58, 4.99, 11.01], [-11.56, 1.01, 12.4], [-15.22, 5.0, 12.4], [-11.53, 4.97, 12.44], [-15.24, 0.98, 12.44], [-12.05, 6.99, 13.73], [-14.73, 3.0, 13.73], [-12.25, 2.98, 13.76], [-14.53, 6.97, 13.76], [-10.71, 6.98, 15.77], [-8.42, 2.99, 15.77], [-10.9, 2.98, 15.8], [-8.23, 6.96, 15.8], [-11.42, 4.99, 17.09], [-7.71, 1.01, 17.09], [-11.39, 0.97, 17.13], [-7.74, 4.96, 17.13], [-13.39, 0.99, 18.55], [-13.38, 4.98, 18.55], [-9.6, 4.98, 18.68], [-9.53, 0.99, 18.68], [-13.35, 6.98, 19.9], [-13.43, 2.99, 19.9], [-9.56, 2.99, 20.02], [-9.57, 6.98, 20.02], [-11.56, 3.01, 21.45], [-15.22, 7.0, 21.45], [-11.53, 6.97, 21.49], [-15.24, 2.98, 21.49], [-12.05, 1.01, 22.78], [-14.73, 5.0, 22.78], [-12.25, 4.98, 22.81], [-14.53, 0.99, 22.81], [-10.71, 1.0, 24.81], [-8.42, 4.99, 24.81], [-10.9, 4.97, 24.84], [-8.23, 0.98, 24.84], [-11.42, 6.99, 26.13], [-7.71, 3.0, 26.13], [-11.39, 2.97, 26.17], [-7.74, 6.96, 26.17], [-13.39, 2.93, 27.59], [-13.39, 7.09, 27.59], [-9.6, 6.99, 27.72], [-9.53, 3.0, 27.72], [-13.35, 1.02, 29.09], [-13.4, 5.01, 28.75], [-9.5, 5.0, 29.07], [-9.67, 1.01, 29.07], [-11.59, 5.0, 30.33], [-15.23, 1.0, 30.63], [-11.54, 1.03, 30.71], [-15.21, 5.0, 30.3], [-11.93, 3.18, 31.89], [-14.82, 6.84, 31.81], [-12.27, 6.81, 31.85], [-14.58, 3.18, 31.79], [-7.26, 0.01, 51.04], [-6.17, 5.99, 50.47], [-3.86, 0.01, 50.43], [-9.32, 0.01, 50.04], [-8.27, 5.99, 49.28], [-5.65, 5.99, 48.12], [-4.56, 0.01, 47.36], [-10.0, 0.01, 47.15], [-7.76, 5.99, 46.97], [-6.68, 0.0, 46.24], [-4.09, 0.03, 44.97], [-10.65, 0.03, 44.19], [-8.43, 5.99, 44.02], [-6.21, -0.0, 43.85], [-5.12, 5.99, 43.08], [-10.19, 0.03, 41.8], [-9.1, 6.01, 41.02], [-6.88, 0.01, 40.85], [-4.65, 5.98, 40.69], [-11.22, 5.99, 39.91], [-8.63, 5.99, 38.63], [-7.53, 0.03, 37.86], [-5.32, 6.01, 37.69], [-10.7, 6.0, 37.5], [-9.62, 7.97, 36.73], [-6.99, 0.12, 35.51], [-6.04, 5.97, 34.84], [-3.75, 4.13, 34.71], [-9.08, 0.05, 34.3], [-8.26, 5.93, 34.3], [-14.91, 2.0, 51.04], [-13.82, 0.01, 50.47], [-11.51, 2.0, 50.43], [-1.66, 2.0, 50.04], [-0.62, 0.01, 49.28], [-13.3, 0.01, 48.12], [-12.22, 2.0, 47.36], [-2.34, 2.0, 47.15], [-0.11, 0.0, 46.97], [-14.33, 2.0, 46.24], [-11.74, 2.02, 44.97], [-3.0, 2.02, 44.19], [-0.78, 0.01, 44.02], [-13.86, 1.99, 43.85], [-12.77, 0.0, 43.08], [-2.53, 2.02, 41.8], [-1.45, 0.03, 41.02], [-14.53, 2.0, 40.85], [-12.3, -0.0, 40.69], [-3.56, 0.0, 39.91], [-0.97, 0.02, 38.63], [-15.19, 2.02, 37.86], [-12.97, 7.97, 37.69], [-3.05, -0.0, 37.5], [-2.03, 2.0, 36.72], [-14.66, 2.13, 35.57], [-13.7, 0.03, 34.84], [-11.49, 6.14, 34.09], [-1.56, 2.07, 34.35], [-0.62, 0.07, 34.32], [-7.26, 4.0, 51.04], [-6.17, 2.0, 50.47], [-3.86, 3.99, 50.43], [-9.32, 4.0, 50.04], [-8.27, 2.0, 49.28], [-5.65, 2.0, 48.12], [-4.56, 4.0, 47.36], [-10.0, 4.0, 47.15], [-7.76, 2.0, 46.97], [-6.68, 3.99, 46.24], [-4.09, 4.01, 44.97], [-10.65, 4.01, 44.19], [-8.43, 2.0, 44.02], [-6.21, 3.99, 43.85], [-5.12, 2.0, 43.08], [-10.19, 4.01, 41.8], [-9.1, 2.02, 41.02], [-6.88, 4.0, 40.85], [-4.65, 1.99, 40.69], [-11.22, 2.0, 39.91], [-8.61, 2.01, 38.64], [-7.54, 3.98, 37.86], [-5.28, 1.98, 37.71], [-10.74, 1.99, 37.52], [-9.68, 4.0, 36.71], [-7.01, 3.87, 35.57], [-5.87, 2.03, 34.75], [-3.84, 7.83, 34.1], [-9.21, 3.93, 34.34], [-7.87, 2.16, 33.47], [-14.91, 5.99, 51.04], [-13.82, 4.0, 50.47], [-11.51, 5.99, 50.43], [-1.66, 5.99, 50.04], [-0.62, 4.0, 49.28], [-13.3, 4.0, 48.12], [-12.22, 5.99, 47.36], [-2.34, 5.99, 47.15], [-0.11, 3.99, 46.97], [-14.33, 5.99, 46.24], [-11.74, 6.01, 44.97], [-3.0, 6.01, 44.19], [-0.78, 4.0, 44.02], [-13.86, 5.98, 43.85], [-12.77, 3.99, 43.08], [-2.53, 6.01, 41.8], [-1.45, 4.01, 41.02], [-14.53, 5.99, 40.85], [-12.3, 3.99, 40.69], [-3.56, 3.99, 39.91], [-0.96, 4.0, 38.64], [-15.18, 5.98, 37.86], [-12.93, 4.02, 37.71], [-3.09, 4.01, 37.53], [-1.97, 6.01, 36.73], [-14.64, 5.88, 35.51], [-13.52, 3.97, 34.75], [-11.4, 1.88, 34.7], [-1.43, 5.95, 34.3], [-0.21, 3.83, 33.47]], "largest_force_eV_per_A": 0.021}, "run_times": ["structure search with the learned potential PET-MAD and D3 (264 atoms): 375 s on 16 vCPUs (Intel Xeon).", "r²SCAN+rVV10 potentials and edges of a bulk crystal in our DFT code, 2 runs (5 to 24 atoms): 5 to 14 s each on 16 vCPUs (AMD EPYC).", "HSE06 band edges of a bulk crystal in our DFT code (24 atoms): 10 s on 60 vCPUs (AMD EPYC).", "HSE06 band edges of a bulk crystal in our DFT code (5 atoms): 8 s on 16 vCPUs (AMD EPYC).", "r²SCAN+rVV10 relaxation of a slab in our DFT code, 3 runs (120 to 264 atoms): 133 to 2,543 s each on 16 vCPUs (AMD EPYC, Intel Xeon).", "r²SCAN+rVV10 single point of a slab in our DFT code (264 atoms): 492 s on 60 vCPUs (Intel Xeon).", "r²SCAN+rVV10 single point of a slab in our DFT code, 2 runs (120 to 144 atoms): 154 to 179 s each on 16 vCPUs (AMD EPYC, Intel Xeon)."]}